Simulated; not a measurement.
{"series": "Sn clusters on bare θ-TaN(0001), ending in Ta", "what_changes": "the number of atoms", "about": "These values are gathered from the members' own records, and the series may have further members that aren't given here. A pair of members is compared in the methods that have both. The methods disagree on it if two put it in opposite orders, each by more than any stated margin, and it's otherwise too close to tell if one is within that margin. Signs are counted likewise. A percentage is null where the mean size is within the margin. Agreement between methods doesn't show that they're right.", "quantities": [{"quantity": "heaped less flat, for the whole cluster (positive if flat is lower), in eV", "methods_and_checks": ["Slab DFT in our DFT code, on the lowest flat and heaped clusters that a search with learned potentials and DFT found. Each semilocal method relaxed those, and any hybrid's or VASP's values are single points. A positive binding is a gain. One that breaks or much stretches a bond of the slab counts as reacted, and is used only where no other was found, or where most clusters react. A cluster is heaped if an atom sits on top of others, or stands over 1.2 Å above one and clearly further from the slab, so an upright one counts. Any other is called flat, and can be tilted, puckered or even three-dimensional. Either may be a saddle. This method missed our own marks against measurements. In r²SCAN+rVV10, dimers' binding on metals had a median error of 47% (0.09 eV; always guessing the measured median gives 34%), too strong in 6 of 14, with the right sign in 10 of 11 changes over 0.1 eV. Lone atoms' binding, nearly all on metals, had a median error of 26% (0.53 eV; always guessing the measured median gives 15%), too strong in 21 of 26, with the right sign in 48 of 62 changes over 0.1 eV. Whether the flat cluster of six is the lower gave the observed wetting in 50 of 59 pairs, and wrongly said 'wets' in 9 and 'does not wet' in 0, while guessing that metals alone are wetted gets 50. No nitride, silica or passivated face was among these. The search can miss a form's lowest cluster, and the slab, its mesh or a sheet's cell can be too small. A search of twice the effort from another seed, on 25 random pairs whose surface mostly stays intact, ended over 0.1 eV lower for 8 of 129 structures and as much higher for 1 (by at most 1.2 eV, or 11% of that one's binding against free atoms). It found 6 forms that the first hadn't, and missed 3. With a denser mesh (and a metal one layer thicker) or a wider sheet, the binding per atom of 12 clusters of four against free atoms moved by at most 0.09 eV (2%). Heaped less flat moved by at most 0.11 eV (10% of its mean size), but for one case whose new search missed the lowest heap, by 2.0 eV."], "members": [{"member": "2 atoms", "note": "Its own record lists doubts.", "PBEsol": 2.99, "r²SCAN+rVV10": 3.03}, {"member": "3 atoms", "note": "Its heaped form is an upright chain, and not a compact mound. Its own record lists doubts.", "PBEsol": 6.04}, {"member": "4 atoms", "note": "Its own record lists doubts.", "PBEsol": 1.55, "r²SCAN+rVV10": 1.63, "RPBE": 1.38}], "agreement": {"margin": 0.05, "all methods": {"on_each_member's_sign": {"agree": 2, "disagree": 0}, "on_each_pair's_order": {"agree": 1, "disagree": 0}}, "r²SCAN+rVV10 against PBEsol": {"on_each_member's_sign": {"agree": 2, "disagree": 0}, "on_each_pair's_order": {"agree": 1, "disagree": 0}, "mean_difference": 0.06, "mean_absolute_difference_as_percent_of_the_mean_size": 2.6, "mean_absolute_difference_in_changes_between_members_as_percent_of_their_mean_size": 2.8}}}, {"quantity": "binding of the last atom, against a lone adatom, in eV", "methods_and_checks": ["Slab DFT in our DFT code, on the lowest flat and heaped clusters that a search with learned potentials and DFT found. Each semilocal method relaxed those, and any hybrid's or VASP's values are single points. A positive binding is a gain. One that breaks or much stretches a bond of the slab counts as reacted, and is used only where no other was found, or where most clusters react. A cluster is heaped if an atom sits on top of others, or stands over 1.2 Å above one and clearly further from the slab, so an upright one counts. Any other is called flat, and can be tilted, puckered or even three-dimensional. Either may be a saddle. This method missed our own marks against measurements. In r²SCAN+rVV10, dimers' binding on metals had a median error of 47% (0.09 eV; always guessing the measured median gives 34%), too strong in 6 of 14, with the right sign in 10 of 11 changes over 0.1 eV. Lone atoms' binding, nearly all on metals, had a median error of 26% (0.53 eV; always guessing the measured median gives 15%), too strong in 21 of 26, with the right sign in 48 of 62 changes over 0.1 eV. Whether the flat cluster of six is the lower gave the observed wetting in 50 of 59 pairs, and wrongly said 'wets' in 9 and 'does not wet' in 0, while guessing that metals alone are wetted gets 50. No nitride, silica or passivated face was among these. The search can miss a form's lowest cluster, and the slab, its mesh or a sheet's cell can be too small. A search of twice the effort from another seed, on 25 random pairs whose surface mostly stays intact, ended over 0.1 eV lower for 8 of 129 structures and as much higher for 1 (by at most 1.2 eV, or 11% of that one's binding against free atoms). It found 6 forms that the first hadn't, and missed 3. With a denser mesh (and a metal one layer thicker) or a wider sheet, the binding per atom of 12 clusters of four against free atoms moved by at most 0.09 eV (2%). Heaped less flat moved by at most 0.11 eV (10% of its mean size), but for one case whose new search missed the lowest heap, by 2.0 eV."], "members": [{"member": "2 atoms", "note": "Its own record lists doubts.", "PBEsol": 0.38, "RPBE": 0.28}, {"member": "3 atoms", "note": "Its heaped form is an upright chain, and not a compact mound. Its own record lists doubts.", "PBEsol": 0.38, "RPBE": 0.2}, {"member": "4 atoms", "note": "Its own record lists doubts.", "PBEsol": 0.16, "RPBE": 0.03}]}]}